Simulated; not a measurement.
{"formula": "CsRb2PdCl5", "space_group": "P4/mbm", "property": "effective masses", "method": {"name": "r²SCAN+rVV10 without spin–orbit coupling or phonons, as the bare bands' conductivity masses, averaged over each edge's carriers at 300 K", "program": "The DFT code and BoltzTraP2 26.3.1"}, "notes": ["A carrier's mass is the harmonic mean over directions.", "The distance to the next band is the least at one k-point, among the states within 0.1 eV of the edge.", "Spin–orbit coupling splits a degenerate valence top, and can make the holes' density-of-states mass lighter.", "The remaining notes are on the crystal's structure and ground state.", "In our tests on compounds of Rh, Ir, Pd, Pt or Au with oxygen or a halogen, the gap in r²SCAN+rVV10 was typically 30 to 50% narrower than HSE06's, which may itself be too wide."], "caution": "Some of these results are doubtful; see the notes after them.", "values": {"electron_mass_mₑ": 7.3, "electron_masses_by_direction_mₑ": {"in the ab plane": 48, "along c": 2.7}, "electron_density_of_states_mass_mₑ": 12, "effective_density_of_conduction_states_at_300_K_per_cm3": 1.1e+21, "conduction_bottom_at": "A", "distance_to_the_next_conduction_band_eV": 0.0, "hole_mass_mₑ": 5.4, "hole_masses_by_direction_mₑ": {"in the ab plane": 6.5, "along c": 4.0}, "hole_density_of_states_mass_mₑ": 11, "effective_density_of_valence_states_at_300_K_per_cm3": 9.3e+20, "valence_top_at": "M", "distance_to_the_next_valence_band_eV": 0.0}, "structure": {"cell": {"a": 8.603, "c": 7.458}, "sites": [["Cs", "2a", 0, 0, 0], ["Rb", "4h", 0.1646, 0.6646, 0.5], ["Pd", "2d", 0, 0.5, 0], ["Cl", "2b", 0, 0, 0.5], ["Cl", "8k", 0.3645, 0.8645, 0.2162]], "relaxed_in": "r²SCAN+rVV10", "starting_structure": "a guess, made by putting other elements into another crystal's structure, and relaxing or resizing it with learned potentials"}, "ground_state": {"method": "r²SCAN+rVV10", "program": "dft", "energy_above_hull_meV_per_atom": 0, "magnetic_order": "none"}, "notes_on_the_results": {"notes": ["Two bands meet at the conduction bottom, to within 5 meV.", "Two bands meet at the valence top, to within 5 meV."], "on_the_method": {"known_error": "We have no test on bands as narrow as its electrons' and holes', whose masses depend strongly on the functional, and whose real carriers often hop as small polarons."}}, "run_times": {"this_property": ["r²SCAN+rVV10 single point with band energies, 5 runs (18 atoms, 3×3×3 k-mesh): from 11 s (bands at 18 k-points) to 70 s (bands at 320 k-points) on 16 vCPUs (Intel Xeon), summing to 3.2 min.", "BoltzTraP2, band interpolation and Boltzmann transport (18 atoms, 12 bands, 282 irreducible k-points): 6 s on 4 vCPUs (AMD EPYC).", "Together these used 51 vCPU-minutes."]}}